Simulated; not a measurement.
{"formula": "La5GdN6", "space_group": "P1", "property": "band gap", "method": {"name": "HSE06, without phonons or spin–orbit coupling", "program": "dft", "known_error": "In our tests on 150 semiconductors to which it gave 1 to 4 eV, HSE06 missed the measured gap by 0.3 eV on average, and was up to about 1 eV too narrow in ionic ones."}, "notes": ["The least direct gap is taken within one spin.", "HSE06's band edges were sought on its k-mesh, at points where the ground state's bands lie at or near their edges, and where its own levels pointed to a narrower gap. So a place that symmetry doesn't fix is usually taken from those bands, and is only rough.", "HSE06 with spin–orbit coupling isn't set up here for magnets.", "Coordinates of k are in the reciprocal axes of the conventional cell.", "The remaining notes are on the crystal's structure and ground state.", "r²SCAN can choose the wrong magnetic order, or give one to a crystal that really has none."], "caution": "The crystal's structure or ground state is in some doubt; see the notes after the results.", "structure": {"cell": {"a": 6.463, "b": 6.374, "c": 6.378, "alpha": 72.17, "beta": 60.88, "gamma": 80.92}, "sites": [["La", "1a", 0, 0, 0], ["La", "1a", 0.0056, 0.4977, 0.4978], ["La", "1a", 0.3397, 0.4984, 0.8306], ["La", "1a", 0.3454, 0.0006, 0.3262], ["La", "1a", 0.6724, -0.0046, 0.6664], ["Gd", "1a", 0.6726, 0.4992, 0.1648], ["N", "1a", 0.3357, 0.2135, 0.6163], ["N", "1a", 0.3509, 0.7068, 0.118], ["N", "1a", 0.6671, 0.2253, 0.9511], ["N", "1a", 0.6674, 0.716, 0.4386], ["N", "1a", 0.9817, 0.7056, 0.8036], ["N", "1a", 0.9967, 0.2155, 0.2842]], "relaxed_in": "r²SCAN", "starting_structure": "a guess, made by putting other elements into another crystal's structure, and relaxing or resizing it with learned potentials"}, "values": {"band_gap_eV": 1.56, "gap_type": "indirect", "valence_top_at": "zone-boundary point k = (0.5, 0, 0)", "conduction_bottom_at": "zone-boundary point k = (0.5, 0.5, 0.5)", "least_direct_gap_eV": 1.64, "least_direct_gap_at": "near k = (0.47, 0.42, 0.4)", "band_gap_with_spin_orbit_eV": null}, "ground_state": {"method": "r²SCAN", "program": "dft", "energy_above_hull_meV_per_atom": 16, "band_gap_eV": 0.97, "magnetic_order": "ferromagnetic", "kind_of_order_is_decided_in_this_method": false}, "notes_on_the_results": {"notes": ["Both edges belong to the majority spin.", "The remaining notes are on the crystal's structure and ground state.", "The crystal's structure is within 0.1 Å of space group Cm.", "The magnetic order is undecided, since the lowest states are too close to rank with confidence."]}, "run_times": {"this_property": ["HSE06 single point with band energies (12 atoms, 48 k-points, bands at 5 k-points, spin-polarised): 2.4 min on 16 vCPUs (Intel Xeon)."]}}